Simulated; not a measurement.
{"material": "Pnma SrZrO₃(001) on Ia-3d Y₃Al₅O₁₂(110)", "family": "junctions of semiconductors and insulators", "design": {"substrate": "Y3Al5O12", "film": "SrZrO3", "fit": 1}, "method": "One abrupt interface between two stoichiometric slabs in vacuum, at 0 K, with the film strained to the substrate. Indices are on the axes of each space group's standard setting. Each crystal was relaxed beforehand in r²SCAN+rVV10 in VASP. The learned potential PET-MAD ranked its faces and endings, and with D3 chose the arrangement, and but for magnetic metals and some other magnets set the film's thinning and inner displacements and each slab's far face, which DFT holds as they are. r²SCAN+rVV10 in our DFT code (PAW, 480 eV, dipole correction) relaxed up to 6 Å on each side of the interface, and the same atoms of each slab alone, for up to three pairs of endings. The values are those of the pair with the highest work of separation less the cost of its two cuts, which is the potential's less what the bare slabs gain in DFT. That pair's bare substrate is then looked up in a table, made once beforehand, of the slabs that this library's calculations relaxed for the same cut of that face. The lowest in the same cell and on the same k-mesh is taken, unless one on another mesh, or in a smaller cell that tiles this one, is clearly lower. Any with more paired anions is passed over. The table's slab is run as it stands, in this cell and on this k-mesh, and here it's 0.26 J/m² lower than the search's own. So the work of separation, the substrate's bare levels and the dipole are that slab's. The bare film is the search's own, and may not be its lowest. The field that carries the joined cell's band edges to the interface is still fitted with the search's own slab. Band edges are those of the unstrained bulk crystals in HSE06, plus any spin–orbit shift, lined up by the atoms' potentials in each slab's middle, and followed to the interface along any field there. The spin–orbit shifts of Y₃Al₅O₁₂ and SrZrO₃ are from r²SCAN in VASP.", "check_against_measurements": {"summary": "The valence offsets were compared with published measurements on 103 pairs, whatever face was measured, and the conduction offsets on 40, many of them derived from measured gaps. They were 0.91 and 0.93 eV off (root mean square). Half of the valence offsets were within 0.38 eV, but 19 missed by over 1 eV, and the worst by 3.9 eV. Sorted afterwards, those with a face that is said to be made neutral by a partly filled plane, or with a warning of a field, did no better than predicting no change, and those with a gap of over 6 eV were about 1.2 eV off. The work and the dipole are unchecked. About a fifth of the library was added after this comparison: most of its magnets, ordered alloys and semimetals, every crystal of over 24 atoms, and those with Pr, Nd or a noble gas.", "properties": {"valence offset": {"bar": "missed, with a mean error in a change of 0.92 eV, against a bar of 0.35 and 1.76 for predicting no change", "least_change_taken_as_resolved": "0.95 eV"}, "conduction offset": {"bar": "missed, with a mean error in a change of 0.70 eV, against a bar of 0.35 and 1.42 for predicting no change", "least_change_taken_as_resolved": "0.95 eV"}}}, "warnings": ["Only those faces of Y₃Al₅O₁₂ that have small cells were tried, so it may have one of lower energy.", "Nothing tests how far the two crystals would react in time, or whether this interface could be grown. Other faces, endings or oxygen contents can give very different values."], "caution": "Some of these results are doubtful; see the notes after them.", "substrate": {"formula": "Y3Al5O12", "space_group": "Ia-3d", "lattice_lengths_A": [11.98, 11.98, 11.98], "face": "(110)", "cells_in_the_ending": 1, "outer_planes_before_relaxing": "O, YAl at 0.4 Å, O₃ at 1.0 Å, Y₂Al₂O₄ at 1.6 Å (the cut goes through a plane of O₄, and leaves it partly filled, with O)", "on_the_relaxed_bare_face": "each element's outermost atom lies at a depth of 0.0 Å for O, 0.6 Å for Y and 0.7 Å for Al", "hse06_gap_eV": 6.25, "r2scan_rvv10_gap_without_spin_orbit_coupling_eV": 5.06, "spin_orbit_coupling_included": true, "bare_ionisation_energy_eV": 7.45, "bare_electron_affinity_eV": 1.2}, "film": {"formula": "SrZrO3", "space_group": "Pnma", "lattice_lengths_A": [5.826, 8.203, 5.782], "face": "(001)", "cells_in_the_ending": 1, "outer_planes_before_relaxing": "O₂, O at 0.8 Å, Sr₂Zr₂ at 1.2 Å, O at 1.6 Å", "on_the_relaxed_bare_face": "each element's outermost atom lies at a depth of 0.0 Å for O, 0.7 Å for Sr and 1.0 Å for Zr", "note": "The lattice lengths are the unstrained crystal's, and the bare levels the strained film's.", "hse06_gap_eV": 5.3, "r2scan_rvv10_gap_without_spin_orbit_coupling_eV": 4.28, "spin_orbit_coupling_included": true, "bare_ionisation_energy_eV": 6.98, "bare_electron_affinity_eV": 1.68}, "fit": "2 cells of SrZrO₃(001) on 1 of Y₃Al₅O₁₂(110), with [1-10] along [1-1-1], in 101.5 Å² and 340 atoms; the film is strained by +3.3% and +2.8% in the plane and −2.3% along its normal", "values": {"valence_offset_eV": 0.48, "conduction_offset_eV": -0.46, "work_of_separation_J_per_m2": 2.07, "shortest_distance_across_A": 1.71, "interface_dipole_eV": 0.02, "alignment": "straddling (type I), with the lower conduction edge in SrZrO₃ and the higher valence edge in SrZrO₃"}, "standard_errors": {}, "definitions": {"valence_offset_eV": "The film's valence edge less the substrate's.", "conduction_offset_eV": "The film's conduction edge less the substrate's.", "work_of_separation_J_per_m2": "The energy to part the interface into two relaxed slabs, with the film still strained.", "shortest_distance_across_A": "The shortest distance between an atom of the substrate and one of the film.", "interface_dipole_eV": "How far joining raises the film's levels against the substrate's, from where a common vacuum level puts them."}, "search": ["the learned potential PET-MAD, with D3's dispersion, relaxed 48 placings of 2 pairs of endings, and has a work of separation of 2.38 J/m² for this one, against its own bare slabs", "Y₃Al₅O₁₂ ends, before relaxing and in one cell of its face, in O, YAl at 0.4 Å, O₃ at 1.0 Å, Y₂Al₂O₄ at 1.6 Å (the cut goes through a plane of O₄, and leaves it partly filled, with O)", "SrZrO₃ ends, before relaxing and in one cell of its face, in O₂, O at 0.8 Å, Sr₂Zr₂ at 1.2 Å, O at 1.6 Å"], "other_endings": ["with SrZrO₃ ending in O, O at 0.4 Å, O at 1.2 Å, Sr₂Zr₂ at 1.7 Å (the cut goes through a plane of O₂, and leaves it partly filled, with O), the search's own cells rank 0.19 J/m² behind in the same DFT, and that pair was taken no further"], "bonding": "shortest distance across 1.71 Å (O–Al, the film's atom first); contacts within 1.17 times their covalent radii and 0.7 Å of both atoms' shortest: O–Al 3.0 per nm² at 1.71–1.79 Å, Zr–O 4.9 per nm² at 1.97–2.66 Å, O–Y 3.0 per nm² at 2.13–2.59 Å, Sr–O 3.0 per nm² at 2.63–2.82 Å", "structure": {"cell_A": [[10.375, 0.0, 0.0], [-3.458, 9.782, 0.0], [0.0, 0.0, 56.0]], "symbols": "O Y Al O O O Y Y Al Al O O O O O O O O Al Al Al Al O O O O O O O O Y Y Al Al O O O O Y Y Al Al O O O O Y Y Al Al O O O O O O O O Al Al Al Al O O O O O O O O Y Y Al Al O O O O Y Y Al Al O O O O Y Y Al Al O O O O O O O O Al Al Al Al O O O O O O O O Y Y Al Al O O O O Y Y Al Al O O O O Y Y Al Al O O O O O O O O Al Al Al Al O O O O O O O O Y Y Al Al O O O O Y Y Al Al O O O O Y Y Al Al O O O O O O O O Al Al Al Al O O O O O O O O Y Y Al Al O O O Y Al O O O O Sr Zr Zr Sr O O O O O O Sr Zr Zr Sr O O O O O O Sr Zr Zr Sr O O O O O O Sr Zr Zr Sr O O O O O O Sr Zr Zr Sr O O O O O O Sr Zr Zr Sr O O O O O O Sr Zr Zr Sr O O O O O O Sr Zr Zr Sr O O O O O O Sr Zr Zr Sr O O O O O O Sr Zr Zr Sr O O O O O O Sr Zr Zr Sr O O O O O O Sr Zr Zr Sr O O O O O O Sr Zr Zr Sr O O O O O O Sr Zr Zr Sr O O O", "substrate_atoms": 200, "positions_from_the_learned_potential_A": [[2.89, 2.3, 7.61], [6.27, 4.74, 7.96], [4.39, 2.21, 8.37], [6.03, 1.92, 7.71], [2.37, 5.06, 8.39], [-0.4, 4.88, 8.32], [1.13, 3.18, 8.48], [0.95, 6.58, 8.8], [4.17, 7.96, 9.01], [7.53, 1.71, 8.7], [9.15, 1.07, 8.6], [2.61, 8.51, 8.72], [7.46, 6.0, 9.06], [4.8, 3.78, 9.14], [4.73, 6.34, 8.94], [7.62, 3.45, 9.15], [0.26, 8.62, 9.68], [1.24, 1.22, 9.69], [10.16, 0.24, 9.89], [-1.57, 4.86, 9.74], [3.47, 4.93, 9.82], [1.76, 9.61, 9.93], [6.73, 1.01, 10.16], [5.3, 8.72, 10.07], [2.34, 3.56, 10.5], [-0.52, 6.25, 10.56], [-0.54, 3.62, 10.69], [2.37, 6.26, 10.67], [-2.57, 8.49, 10.76], [4.19, 1.4, 10.16], [6.21, 6.73, 10.8], [6.19, 3.14, 10.96], [2.49, 1.82, 10.73], [-0.86, 7.96, 10.83], [4.67, 4.9, 11.37], [7.5, 4.93, 11.4], [2.14, 9.02, 11.62], [9.82, 0.8, 11.61], [0.88, 4.87, 11.91], [7.76, 0.02, 12.04], [2.6, 7.35, 12.02], [9.49, 2.49, 11.97], [4.29, 7.56, 12.42], [7.8, 2.3, 12.44], [-0.49, 8.42, 12.54], [2.28, 1.38, 12.45], [4.28, 0.58, 13.05], [-2.61, 9.16, 12.97], [7.79, 5.51, 13.02], [4.31, 4.3, 12.99], [5.27, 2.79, 13.02], [6.8, 6.98, 13.05], [0.14, 3.12, 13.25], [1.59, 6.66, 13.25], [-0.89, 5.78, 13.39], [2.62, 4.0, 13.39], [5.65, 9.19, 13.91], [6.45, 0.59, 13.91], [6.92, 2.45, 14.08], [1.73, 2.45, 14.08], [5.19, 7.34, 14.08], [-0.0, 7.34, 14.08], [4.72, 5.48, 14.25], [7.38, 4.3, 14.25], [0.89, 8.89, 14.77], [0.84, 0.89, 14.77], [3.32, 1.77, 14.91], [-1.59, 8.01, 14.91], [8.51, 2.06, 15.08], [3.6, 7.72, 15.08], [-0.86, 4.28, 15.14], [2.59, 5.5, 15.14], [2.59, 9.17, 15.14], [9.51, 0.61, 15.14], [0.47, 6.26, 15.6], [1.26, 3.52, 15.6], [6.08, 7.16, 15.77], [6.02, 2.62, 15.77], [2.59, -0.0, 16.2], [6.05, 4.89, 16.2], [7.78, 7.34, 16.2], [4.32, 2.45, 16.2], [8.18, 5.67, 16.63], [3.92, 4.11, 16.63], [9.21, 0.08, 16.8], [2.9, 9.7, 16.8], [4.32, 7.95, 17.26], [7.78, 1.83, 17.26], [0.86, 3.06, 17.26], [0.86, 6.72, 17.26], [2.57, 6.26, 17.32], [-0.84, 3.52, 17.32], [4.02, 1.28, 17.49], [-2.29, 8.51, 17.49], [1.17, 1.36, 17.63], [0.56, 8.42, 17.63], [7.05, 3.83, 18.15], [5.05, 5.95, 18.15], [3.46, 4.89, 18.32], [5.19, -0.0, 18.32], [0.0, 0.0, 18.32], [-1.73, 4.89, 18.32], [-0.14, 5.95, 18.49], [1.87, 3.83, 18.49], [5.75, 8.42, 19.01], [6.35, 1.36, 19.01], [2.9, 8.51, 19.15], [9.21, 1.28, 19.15], [4.35, 3.52, 19.32], [7.75, 6.26, 19.32], [2.59, 1.83, 19.38], [-0.86, 7.95, 19.38], [6.05, 6.72, 19.38], [6.05, 3.06, 19.38], [-2.29, 9.7, 19.84], [4.02, 0.08, 19.84], [-1.26, 4.11, 20.01], [2.99, 5.67, 20.01], [4.32, 9.78, 20.43], [0.86, 4.89, 20.43], [-0.86, 2.45, 20.43], [2.59, 7.34, 20.43], [0.84, 2.62, 20.86], [0.89, 7.16, 20.86], [6.45, 3.52, 21.03], [5.65, 6.26, 21.03], [7.78, 5.5, 21.49], [4.32, 4.28, 21.49], [4.32, 0.61, 21.49], [-2.59, 9.17, 21.49], [-1.59, 7.72, 21.55], [3.32, 2.06, 21.55], [3.6, 8.01, 21.72], [8.51, 1.77, 21.72], [6.02, 0.89, 21.86], [6.08, 8.89, 21.86], [2.2, 4.3, 22.38], [-0.47, 5.48, 22.38], [-0.0, 7.34, 22.55], [5.19, 7.34, 22.55], [1.73, 2.45, 22.55], [6.92, 2.45, 22.55], [1.26, 0.59, 22.72], [0.47, 9.19, 22.72], [7.81, 4.0, 23.23], [4.28, 5.78, 23.27], [6.78, 6.67, 23.36], [5.32, 3.13, 23.37], [1.59, 6.95, 23.6], [0.13, 2.81, 23.57], [2.6, 9.13, 23.59], [9.52, 0.62, 23.61], [-0.86, 4.28, 23.61], [2.57, 5.49, 23.66], [7.38, 1.34, 24.02], [4.71, 8.37, 24.11], [2.62, 2.28, 24.21], [-0.88, 7.56, 24.24], [6.03, 4.9, 24.65], [2.57, 0.02, 24.61], [4.3, 2.48, 24.64], [-2.57, 7.33, 24.63], [4.68, 0.8, 25.03], [-2.96, 8.97, 25.14], [2.29, 4.98, 25.35], [-0.55, 4.89, 25.21], [0.92, 3.11, 25.79], [0.82, 6.7, 25.85], [4.3, 7.88, 25.76], [7.79, 1.84, 25.65], [9.47, 1.33, 25.78], [2.61, 8.4, 25.87], [7.46, 6.16, 25.88], [4.62, 3.61, 25.96], [4.59, 6.2, 26.23], [7.43, 3.51, 26.0], [0.19, 8.78, 26.78], [1.69, 1.01, 26.56], [0.11, 0.01, 26.81], [-1.7, 4.95, 26.77], [3.39, 4.85, 26.97], [5.13, 0.09, 26.63], [6.76, 0.97, 26.79], [5.39, 8.65, 26.94], [2.4, 3.38, 27.56], [-0.74, 6.4, 27.46], [-0.52, 3.68, 27.36], [2.15, 6.12, 27.77], [-2.59, 8.51, 28.15], [4.49, 1.3, 27.91], [6.2, 6.63, 27.8], [6.04, 3.16, 27.74], [2.74, 1.68, 27.84], [-0.9, 8.05, 27.99], [4.59, 4.66, 28.49], [7.48, 4.92, 28.2], [9.99, 0.92, 28.35], [7.87, 0.05, 28.47], [9.41, 2.59, 28.56], [7.68, 2.17, 28.88], [6.89, 8.21, 48.39], [6.96, 0.82, 48.39], [-0.52, 8.65, 47.66], [4.47, 8.38, 47.55], [7.86, 2.22, 47.42], [-2.47, 9.52, 47.42], [7.96, 5.98, 47.66], [2.92, 6.19, 47.36], [5.74, 6.25, 46.42], [8.96, 3.97, 46.43], [-2.83, 8.69, 45.68], [0.28, 6.48, 45.68], [4.65, 8.64, 45.04], [6.42, 3.8, 44.71], [2.81, 9.68, 44.71], [6.25, 7.26, 44.71], [9.6, 0.96, 44.6], [7.93, 5.94, 44.39], [5.03, 6.05, 43.5], [2.08, 8.13, 43.51], [6.76, 8.5, 43.04], [7.27, 0.8, 43.03], [-0.71, 8.4, 42.23], [4.42, 8.31, 41.92], [8.01, 2.39, 41.86], [-2.36, 9.73, 41.86], [8.15, 6.25, 41.8], [2.9, 6.16, 41.49], [5.81, 6.06, 40.68], [8.76, 3.98, 40.69], [-2.84, 8.51, 40.21], [0.11, 6.43, 40.21], [4.63, 8.61, 39.41], [6.42, 3.8, 39.1], [2.82, 9.73, 39.03], [6.28, 7.28, 39.03], [9.61, 0.98, 38.97], [7.94, 5.95, 38.66], [5.03, 6.05, 37.85], [2.08, 8.13, 37.86], [6.76, 8.5, 37.39], [7.27, 0.8, 37.39], [-0.71, 8.4, 36.58], [4.42, 8.31, 36.27], [8.01, 2.39, 36.21], [-2.36, 9.73, 36.21], [8.15, 6.25, 36.15], [2.9, 6.16, 35.84], [5.81, 6.06, 35.03], [8.76, 3.98, 35.04], [-2.82, 8.5, 34.56], [0.16, 6.39, 34.53], [4.74, 8.7, 33.58], [6.39, 3.84, 33.56], [2.68, 9.76, 33.4], [6.43, 7.21, 33.38], [9.8, 0.94, 33.42], [7.97, 5.9, 33.08], [5.03, 6.04, 32.38], [1.98, 8.25, 32.19], [-2.89, 8.27, 31.62], [6.67, 0.95, 31.6], [-0.15, 8.05, 29.61], [4.31, 8.22, 31.21], [7.94, 2.4, 30.99], [0.69, 0.09, 30.35], [-2.0, 5.96, 30.43], [2.89, 5.93, 30.58], [5.7, 6.75, 29.88], [-0.68, 3.2, 30.13], [3.43, 3.32, 48.39], [0.05, 5.71, 48.39], [6.39, 3.76, 47.66], [1.01, 3.49, 47.55], [0.94, 7.11, 47.42], [4.44, 4.63, 47.42], [4.5, 1.09, 47.66], [9.84, 1.3, 47.36], [2.28, 1.36, 46.42], [2.05, 8.87, 46.43], [4.08, 3.8, 45.68], [7.2, 1.59, 45.68], [1.19, 3.75, 45.04], [-0.5, 8.69, 44.71], [-0.64, 4.79, 44.71], [2.79, 2.37, 44.71], [2.68, 5.85, 44.6], [4.47, 1.05, 44.39], [1.58, 1.16, 43.5], [9.0, 3.24, 43.51], [3.31, 3.61, 43.04], [0.35, 5.69, 43.03], [6.21, 3.51, 42.23], [0.96, 3.42, 41.92], [1.1, 7.28, 41.86], [4.56, 4.84, 41.86], [4.69, 1.36, 41.8], [9.82, 1.27, 41.49], [2.35, 1.17, 40.68], [1.85, 8.87, 40.69], [4.08, 3.62, 40.21], [7.03, 1.54, 40.21], [1.17, 3.71, 39.41], [-0.5, 8.69, 39.1], [-0.63, 4.83, 39.03], [2.83, 2.39, 39.03], [2.69, 5.87, 38.97], [4.48, 1.06, 38.66], [1.58, 1.16, 37.85], [9.0, 3.24, 37.86], [3.31, 3.61, 37.39], [0.35, 5.69, 37.39], [6.21, 3.51, 36.58], [0.96, 3.42, 36.27], [1.1, 7.28, 36.21], [4.56, 4.84, 36.21], [4.69, 1.36, 36.15], [9.82, 1.27, 35.84], [2.35, 1.17, 35.03], [1.85, 8.87, 35.04], [4.07, 3.55, 34.58], [6.92, 1.55, 34.61], [1.21, 3.67, 33.69], [-0.58, 8.49, 33.26], [-0.57, 4.76, 33.33], [2.87, 2.37, 33.31], [2.52, 5.96, 33.18], [4.28, 0.89, 33.06], [1.5, 1.14, 31.97], [8.75, 3.06, 32.64], [3.64, 3.45, 31.65], [0.17, 5.55, 31.63], [6.54, 3.92, 30.91], [1.62, 3.65, 30.27], [1.68, 7.02, 29.45], [4.82, 5.01, 30.57], [4.44, 0.54, 30.48], [9.12, 0.48, 30.74], [2.21, 1.2, 29.43], [2.74, 8.68, 29.25]], "relaxed_positions_A": [[2.89, 2.3, 7.61], [6.27, 4.74, 7.96], [4.39, 2.21, 8.37], [6.03, 1.92, 7.71], [2.37, 5.06, 8.39], [-0.4, 4.88, 8.32], [1.13, 3.18, 8.48], [0.95, 6.58, 8.8], [4.17, 7.96, 9.01], [7.53, 1.71, 8.7], [9.15, 1.07, 8.6], [2.61, 8.51, 8.72], [7.46, 6.0, 9.06], [4.8, 3.78, 9.14], [4.73, 6.34, 8.94], [7.62, 3.45, 9.15], [0.26, 8.62, 9.68], [1.24, 1.22, 9.69], [10.16, 0.24, 9.89], [-1.57, 4.86, 9.74], [3.47, 4.93, 9.82], [1.76, 9.61, 9.93], [6.73, 1.01, 10.16], [5.3, 8.72, 10.07], [2.34, 3.56, 10.5], [-0.52, 6.25, 10.56], [-0.54, 3.62, 10.69], [2.37, 6.26, 10.67], [-2.57, 8.49, 10.76], [4.19, 1.4, 10.16], [6.21, 6.73, 10.8], [6.19, 3.14, 10.96], [2.49, 1.82, 10.73], [-0.86, 7.96, 10.83], [4.67, 4.9, 11.37], [7.5, 4.93, 11.4], [2.14, 9.02, 11.62], [9.82, 0.8, 11.61], [0.88, 4.87, 11.91], [7.76, 0.02, 12.04], [2.6, 7.35, 12.02], [9.49, 2.49, 11.97], [4.29, 7.56, 12.42], [7.8, 2.3, 12.44], [-0.49, 8.42, 12.54], [2.28, 1.38, 12.45], [4.28, 0.58, 13.05], [-2.61, 9.16, 12.97], [7.79, 5.51, 13.02], [4.31, 4.3, 12.99], [5.27, 2.79, 13.02], [6.8, 6.98, 13.05], [0.14, 3.12, 13.25], [1.59, 6.66, 13.25], [-0.89, 5.78, 13.39], [2.62, 4.0, 13.39], [5.65, 9.19, 13.91], [6.45, 0.59, 13.91], [6.92, 2.45, 14.08], [1.73, 2.45, 14.08], [5.19, 7.34, 14.08], [0.0, 7.34, 14.08], [4.72, 5.48, 14.25], [7.38, 4.3, 14.25], [0.89, 8.89, 14.77], [0.84, 0.89, 14.77], [3.32, 1.77, 14.91], [-1.59, 8.01, 14.91], [8.51, 2.06, 15.08], [3.6, 7.72, 15.08], [-0.86, 4.28, 15.14], [2.59, 5.5, 15.14], [2.59, 9.17, 15.14], [9.51, 0.61, 15.14], [0.47, 6.26, 15.6], [1.26, 3.52, 15.6], [6.08, 7.16, 15.77], [6.02, 2.62, 15.77], [2.59, 0.0, 16.2], [6.05, 4.89, 16.2], [7.78, 7.34, 16.2], [4.32, 2.45, 16.2], [8.18, 5.67, 16.63], [3.92, 4.11, 16.63], [9.21, 0.08, 16.8], [2.9, 9.7, 16.8], [4.32, 7.95, 17.26], [7.78, 1.83, 17.26], [0.86, 3.06, 17.26], [0.86, 6.72, 17.26], [2.57, 6.26, 17.32], [-0.84, 3.52, 17.32], [4.02, 1.28, 17.49], [-2.29, 8.51, 17.49], [1.17, 1.36, 17.63], [0.56, 8.42, 17.63], [7.05, 3.83, 18.15], [5.05, 5.95, 18.15], [3.46, 4.89, 18.32], [5.19, 0.0, 18.32], [0.0, 0.0, 18.32], [-1.73, 4.89, 18.32], [-0.14, 5.95, 18.49], [1.87, 3.83, 18.49], [5.75, 8.42, 19.01], [6.35, 1.36, 19.01], [2.9, 8.51, 19.15], [9.21, 1.28, 19.15], [4.35, 3.52, 19.32], [7.75, 6.26, 19.32], [2.59, 1.83, 19.38], [-0.86, 7.95, 19.38], [6.05, 6.72, 19.38], [6.05, 3.06, 19.38], [-2.29, 9.7, 19.84], [4.02, 0.08, 19.84], [-1.26, 4.11, 20.01], [2.99, 5.67, 20.01], [4.32, 9.78, 20.43], [0.86, 4.89, 20.43], [-0.86, 2.45, 20.43], [2.59, 7.34, 20.43], [0.84, 2.62, 20.86], [0.89, 7.16, 20.86], [6.45, 3.52, 21.03], [5.65, 6.26, 21.03], [7.78, 5.5, 21.49], [4.32, 4.28, 21.49], [4.32, 0.61, 21.49], [-2.59, 9.17, 21.49], [-1.59, 7.72, 21.55], [3.32, 2.06, 21.55], [3.6, 8.01, 21.72], [8.51, 1.77, 21.72], [6.02, 0.89, 21.86], [6.08, 8.89, 21.86], [2.2, 4.3, 22.38], [-0.47, 5.48, 22.38], [0.0, 7.34, 22.55], [5.19, 7.34, 22.55], [1.73, 2.45, 22.55], [6.92, 2.45, 22.55], [1.26, 0.59, 22.72], [0.47, 9.19, 22.72], [7.81, 4.0, 23.23], [4.28, 5.78, 23.27], [6.78, 6.67, 23.36], [5.33, 3.13, 23.37], [1.59, 6.96, 23.6], [0.14, 2.82, 23.57], [2.6, 9.13, 23.6], [9.52, 0.62, 23.62], [-0.86, 4.28, 23.61], [2.57, 5.49, 23.66], [7.38, 1.34, 24.03], [4.71, 8.36, 24.11], [2.62, 2.28, 24.21], [-0.88, 7.55, 24.24], [6.04, 4.9, 24.66], [2.57, 0.01, 24.61], [4.3, 2.48, 24.65], [-2.57, 7.33, 24.63], [4.69, 0.8, 25.04], [-2.96, 8.97, 25.14], [2.29, 4.98, 25.35], [-0.54, 4.89, 25.22], [0.92, 3.11, 25.8], [0.82, 6.69, 25.86], [4.31, 7.88, 25.76], [7.79, 1.84, 25.65], [9.47, 1.33, 25.78], [2.61, 8.4, 25.87], [7.47, 6.16, 25.88], [4.62, 3.61, 25.97], [4.59, 6.2, 26.24], [7.44, 3.52, 26.01], [0.2, 8.78, 26.78], [1.7, 1.0, 26.56], [0.11, 0.0, 26.81], [-1.7, 4.95, 26.78], [3.39, 4.85, 26.98], [5.14, 0.09, 26.64], [6.76, 0.97, 26.8], [5.4, 8.66, 26.94], [2.41, 3.37, 27.56], [-0.73, 6.4, 27.46], [-0.51, 3.68, 27.39], [2.14, 6.11, 27.79], [-2.59, 8.49, 28.12], [4.49, 1.3, 27.91], [6.21, 6.63, 27.81], [6.04, 3.16, 27.77], [2.75, 1.68, 27.84], [-0.89, 8.05, 27.99], [4.58, 4.67, 28.5], [7.48, 4.93, 28.21], [10.0, 0.91, 28.35], [7.87, 0.04, 28.48], [9.42, 2.58, 28.56], [7.69, 2.17, 28.88], [6.89, 8.22, 48.4], [6.96, 0.83, 48.39], [-0.53, 8.66, 47.67], [4.46, 8.39, 47.55], [7.85, 2.22, 47.43], [-2.48, 9.53, 47.43], [7.95, 5.99, 47.67], [2.92, 6.19, 47.36], [5.73, 6.26, 46.43], [8.96, 3.98, 46.43], [-2.84, 8.69, 45.69], [0.27, 6.49, 45.69], [4.65, 8.65, 45.04], [6.41, 3.81, 44.72], [2.81, 9.69, 44.71], [6.24, 7.26, 44.72], [9.59, 0.97, 44.6], [7.93, 5.94, 44.39], [5.03, 6.06, 43.51], [2.08, 8.14, 43.51], [6.76, 8.5, 43.04], [7.27, 0.8, 43.04], [-0.71, 8.4, 42.23], [4.42, 8.32, 41.93], [8.01, 2.4, 41.86], [-2.37, 9.73, 41.86], [8.14, 6.25, 41.8], [2.9, 6.17, 41.49], [5.8, 6.07, 40.68], [8.76, 3.99, 40.69], [-2.84, 8.51, 40.22], [0.11, 6.44, 40.21], [4.63, 8.61, 39.41], [6.42, 3.81, 39.1], [2.82, 9.73, 39.04], [6.28, 7.29, 39.04], [9.6, 0.98, 38.97], [7.94, 5.96, 38.67], [5.03, 6.06, 37.86], [2.08, 8.14, 37.86], [6.76, 8.5, 37.39], [7.27, 0.8, 37.39], [-0.71, 8.4, 36.58], [4.42, 8.32, 36.28], [8.01, 2.4, 36.21], [-2.37, 9.73, 36.21], [8.14, 6.25, 36.15], [2.9, 6.17, 35.84], [5.8, 6.07, 35.03], [8.76, 3.99, 35.04], [-2.84, 8.51, 34.56], [0.16, 6.39, 34.52], [4.72, 8.71, 33.59], [6.39, 3.85, 33.57], [2.68, 9.76, 33.41], [6.42, 7.21, 33.39], [9.79, 0.95, 33.43], [7.96, 5.91, 33.07], [5.03, 6.05, 32.38], [1.97, 8.25, 32.19], [-2.89, 8.29, 31.62], [6.66, 0.96, 31.61], [-0.16, 8.05, 29.62], [4.3, 8.21, 31.22], [7.93, 2.4, 30.99], [0.67, 0.13, 30.37], [-2.02, 6.01, 30.45], [2.88, 5.94, 30.59], [5.7, 6.76, 29.87], [-0.65, 3.14, 30.15], [3.43, 3.33, 48.4], [0.04, 5.72, 48.39], [6.39, 3.77, 47.67], [1.01, 3.5, 47.55], [0.94, 7.11, 47.43], [4.44, 4.64, 47.43], [4.5, 1.1, 47.67], [9.84, 1.3, 47.36], [2.27, 1.37, 46.43], [2.04, 8.87, 46.43], [4.08, 3.8, 45.69], [7.19, 1.6, 45.69], [1.19, 3.76, 45.04], [-0.5, 8.7, 44.72], [-0.65, 4.8, 44.71], [2.78, 2.37, 44.72], [2.68, 5.86, 44.6], [4.47, 1.05, 44.39], [1.57, 1.17, 43.51], [8.99, 3.25, 43.51], [3.3, 3.61, 43.04], [0.35, 5.69, 43.04], [6.21, 3.51, 42.23], [0.96, 3.43, 41.93], [1.09, 7.29, 41.86], [4.55, 4.84, 41.86], [4.68, 1.36, 41.8], [9.81, 1.28, 41.49], [2.34, 1.18, 40.68], [1.84, 8.88, 40.69], [4.07, 3.62, 40.22], [7.03, 1.55, 40.21], [1.17, 3.72, 39.41], [-0.5, 8.7, 39.1], [-0.64, 4.84, 39.04], [2.82, 2.4, 39.04], [2.69, 5.87, 38.97], [4.48, 1.07, 38.67], [1.57, 1.17, 37.86], [8.99, 3.25, 37.86], [3.3, 3.61, 37.39], [0.35, 5.69, 37.39], [6.21, 3.51, 36.58], [0.96, 3.43, 36.28], [1.09, 7.29, 36.21], [4.55, 4.84, 36.21], [4.68, 1.36, 36.15], [9.81, 1.28, 35.84], [2.34, 1.18, 35.03], [1.84, 8.88, 35.04], [4.06, 3.56, 34.57], [6.92, 1.55, 34.6], [1.2, 3.67, 33.69], [-0.57, 8.48, 33.26], [-0.58, 4.76, 33.33], [2.86, 2.37, 33.31], [2.52, 5.95, 33.19], [4.27, 0.88, 33.05], [1.48, 1.17, 31.98], [8.74, 3.07, 32.64], [3.64, 3.45, 31.65], [0.15, 5.56, 31.61], [6.53, 3.91, 30.89], [1.63, 3.67, 30.25], [1.67, 7.03, 29.47], [4.81, 5.01, 30.58], [4.44, 0.54, 30.5], [9.08, 0.46, 30.73], [2.21, 1.21, 29.44], [2.73, 8.69, 29.26]], "largest_force_eV_per_A": 0.056}, "notes_on_the_results": {"warnings": ["Y₃Al₅O₁₂'s bare levels, and so the dipole, are those of its partly filled plane, and may be far from a real surface's. So may the line-up, where the crystals hardly bond.", "In the slab of SrZrO₃, the elements' potentials have shifted from the bulk's by amounts that differ by 0.27 eV, and their mean places its edges.", "The joined cell has rearranged, moving an atom of O in SrZrO₃ by 1.5 Å, and another search could end elsewhere.", "The crystals have begun to react or mix, and the values include that. These atoms have lost at least half of their shortest bonds to their own crystal, and are bonded to the other: 1 O of SrZrO₃ (from Zr to Al).", "Alone, the slab of Y₃Al₅O₁₂ has rearranged, moving an atom of O by 2.8 Å. Its bare levels are that slab's, and the work is measured against it.", "The method joins the film to the table's slab again only where under 0.5 J/m² of work is left, so this joined cell is the search's own, and may not be the lowest. A lower one would have a higher work, and could have another line-up and dipole.", "The comparison with measurements had each search's own bare slabs and joined cell, so it doesn't test a work that is found this way."]}, "run_times": ["structure search with the learned potential PET-MAD and D3 (340 atoms): 1,185 s on 16 vCPUs (Intel Xeon).", "r²SCAN+rVV10 potentials and edges of a bulk crystal in our DFT code, 2 runs (20 to 80 atoms): 7 to 13 s each on 16 vCPUs (AMD EPYC).", "HSE06 band edges of a bulk crystal in our DFT code, 2 runs (20 to 80 atoms): 8 to 28 s each on 60 vCPUs (AMD EPYC).", "r²SCAN+rVV10 relaxation of a slab in our DFT code, 5 runs (140 to 340 atoms): 131 to 1,533 s each on 16 vCPUs (AMD EPYC).", "r²SCAN+rVV10 single point of a slab in our DFT code, 5 runs (140 to 340 atoms): 52 to 564 s each on 16 vCPUs (AMD EPYC, Intel Xeon).", "r²SCAN+rVV10 single point of the table's slab in our DFT code (200 atoms): 101 s on 16 vCPUs (AMD EPYC).", "HSE06 band edges of Y₃Al₅O₁₂, at listed points and over the zone, in our DFT code (80 atoms): 61 s on 16 vCPUs (AMD EPYC).", "HSE06 band edges of SrZrO₃, at listed points and over the zone, in our DFT code (20 atoms): 13 s on 16 vCPUs (Intel Xeon)."]}